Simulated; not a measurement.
{"series": "Ni2Al3 (D513) with any excess held in solution", "what_changes": "the composition", "about": "These values are gathered from the members' own records, and the series may have further members that aren't given here. A pair of members is compared in the methods that have both. The methods disagree on it if two put it in opposite orders, each by more than any stated margin, and it's otherwise too close to tell if one is within that margin. Signs are counted likewise. A percentage is null where the mean size is within the margin. Agreement between methods doesn't show that they're right.", "quantities": [{"quantity": "the activation energy for carrying Al through the bulk, in the direction where it's least, in eV", "methods_and_checks": ["Plane-wave DFT, on the structures of each member's meta-GGA, which began from a learned potential's search. PBEsol and RPBE are single points. An activation energy is the slope of the net transport's Arrhenius plot at 300 °C, with dilute defects in equilibrium, and includes their formation. In a compound a tracer's can be lower. This method missed its lab check. The main method differed from the measured values of 12 energies of vacancies' formation and migration by 12% on average; 5 elements' activation energies of self-diffusion by 3% on average; 5 elements' diffusion coefficients at high temperatures by a factor of 6.9 on average (all too low); 7 tracers' activation energies in compounds by 27% on average (5 too high); and 4 tracers' diffusion coefficients in compounds by a factor of 110 on average (all too low). Those are in Al, Co, Cu, Mo, MoSi2, Ni2Si, Ni3Al, NiAl, TiAl and W, and we found no firm value for Ru, Rh or Ir. Only the compounds' tracers were outside our limits. Compounds were taken as exactly stoichiometric, though a slight excess of one element can move their energies by more than these misses."], "members": [{"member": "0.2 at.% more Ni", "note": "It leaves out the Al interstitial, which could be faster.", "r²SCAN": 3.36, "PBEsol": 3.18, "RPBE": 2.86}, {"member": "stoichiometric", "note": "It leaves out the Al interstitial, which could be faster. For the Al antisite with a vacancy: The potential's search left paths untried or unsettled that might be lower.", "r²SCAN": 3.63, "PBEsol": 3.21, "RPBE": 3.09}, {"member": "0.2 at.% more Al", "note": "It leaves out the Al interstitial, which could be faster. For the Al antisite with a vacancy: The potential's search left paths untried or unsettled that might be lower.", "r²SCAN": 2.68, "PBEsol": 2.36, "RPBE": 2.23}], "agreement": {"margin": 0.05, "all methods": {"on_each_member's_sign": {"agree": 3, "disagree": 0}, "on_each_pair's_order": {"agree": 2, "disagree": 0, "too_close_to_tell": 1}}, "PBEsol against r²SCAN": {"on_each_member's_sign": {"agree": 3, "disagree": 0}, "on_each_pair's_order": {"agree": 2, "disagree": 0, "too_close_to_tell": 1}, "mean_difference": -0.307, "mean_absolute_difference_as_percent_of_the_mean_size": 9.5, "mean_absolute_difference_in_changes_between_members_as_percent_of_their_mean_size": 25.3}, "RPBE against r²SCAN": {"on_each_member's_sign": {"agree": 3, "disagree": 0}, "on_each_pair's_order": {"agree": 3, "disagree": 0}, "mean_difference": -0.497, "mean_absolute_difference_as_percent_of_the_mean_size": 15.4, "mean_absolute_difference_in_changes_between_members_as_percent_of_their_mean_size": 9.5}}}, {"quantity": "the activation energy for carrying Ni through the bulk, in the direction where it's least, in eV", "methods_and_checks": ["Plane-wave DFT, on the structures of each member's meta-GGA, which began from a learned potential's search. PBEsol and RPBE are single points. An activation energy is the slope of the net transport's Arrhenius plot at 300 °C, with dilute defects in equilibrium, and includes their formation. In a compound a tracer's can be lower. This method missed its lab check. The main method differed from the measured values of 12 energies of vacancies' formation and migration by 12% on average; 5 elements' activation energies of self-diffusion by 3% on average; 5 elements' diffusion coefficients at high temperatures by a factor of 6.9 on average (all too low); 7 tracers' activation energies in compounds by 27% on average (5 too high); and 4 tracers' diffusion coefficients in compounds by a factor of 110 on average (all too low). Those are in Al, Co, Cu, Mo, MoSi2, Ni2Si, Ni3Al, NiAl, TiAl and W, and we found no firm value for Ru, Rh or Ir. Only the compounds' tracers were outside our limits. Compounds were taken as exactly stoichiometric, though a slight excess of one element can move their energies by more than these misses."], "members": [{"member": "0.2 at.% more Ni", "note": "It leaves out the Al interstitial, which could be faster.", "r²SCAN": 2.68, "PBEsol": 2.5, "RPBE": 2.32}, {"member": "stoichiometric", "note": "It leaves out the Al interstitial, which could be faster. For the Al antisite with a vacancy: The potential's search left paths untried or unsettled that might be lower.", "r²SCAN": 3.25, "PBEsol": 3.03, "RPBE": 2.84}, {"member": "0.2 at.% more Al", "note": "It leaves out the Al interstitial, which could be faster. For the Al antisite with a vacancy: The potential's search left paths untried or unsettled that might be lower.", "r²SCAN": 2.7, "PBEsol": 2.37, "RPBE": 2.25}], "agreement": {"margin": 0.05, "all methods": {"on_each_member's_sign": {"agree": 3, "disagree": 0}, "on_each_pair's_order": {"agree": 2, "disagree": 0, "too_close_to_tell": 1}}, "PBEsol against r²SCAN": {"on_each_member's_sign": {"agree": 3, "disagree": 0}, "on_each_pair's_order": {"agree": 2, "disagree": 0, "too_close_to_tell": 1}, "mean_difference": -0.243, "mean_absolute_difference_as_percent_of_the_mean_size": 8.5, "mean_absolute_difference_in_changes_between_members_as_percent_of_their_mean_size": 26.3}, "RPBE against r²SCAN": {"on_each_member's_sign": {"agree": 3, "disagree": 0}, "on_each_pair's_order": {"agree": 2, "disagree": 0, "too_close_to_tell": 1}, "mean_difference": -0.407, "mean_absolute_difference_as_percent_of_the_mean_size": 14.1, "mean_absolute_difference_in_changes_between_members_as_percent_of_their_mean_size": 15.8}}}, {"quantity": "the activation energy for carrying whole formula units through the bulk, in the direction where it's least, in eV", "methods_and_checks": ["Plane-wave DFT, on the structures of each member's meta-GGA, which began from a learned potential's search. PBEsol and RPBE are single points. An activation energy is the slope of the net transport's Arrhenius plot at 300 °C, with dilute defects in equilibrium, and includes their formation. In a compound a tracer's can be lower. This method missed its lab check. The main method differed from the measured values of 12 energies of vacancies' formation and migration by 12% on average; 5 elements' activation energies of self-diffusion by 3% on average; 5 elements' diffusion coefficients at high temperatures by a factor of 6.9 on average (all too low); 7 tracers' activation energies in compounds by 27% on average (5 too high); and 4 tracers' diffusion coefficients in compounds by a factor of 110 on average (all too low). Those are in Al, Co, Cu, Mo, MoSi2, Ni2Si, Ni3Al, NiAl, TiAl and W, and we found no firm value for Ru, Rh or Ir. Only the compounds' tracers were outside our limits. Compounds were taken as exactly stoichiometric, though a slight excess of one element can move their energies by more than these misses."], "members": [{"member": "0.2 at.% more Ni", "note": "It leaves out the Al interstitial, which could be faster.", "r²SCAN": 3.36, "PBEsol": 3.18, "RPBE": 2.86}, {"member": "stoichiometric", "note": "It leaves out the Al interstitial, which could be faster. For the Al antisite with a vacancy: The potential's search left paths untried or unsettled that might be lower.", "r²SCAN": 3.63, "PBEsol": 3.21, "RPBE": 3.09}, {"member": "0.2 at.% more Al", "note": "It leaves out the Al interstitial, which could be faster. For the Al antisite with a vacancy: The potential's search left paths untried or unsettled that might be lower.", "r²SCAN": 3.09, "PBEsol": 2.89, "RPBE": 2.69}], "agreement": {"margin": 0.05, "all methods": {"on_each_member's_sign": {"agree": 3, "disagree": 0}, "on_each_pair's_order": {"agree": 2, "disagree": 0, "too_close_to_tell": 1}}, "PBEsol against r²SCAN": {"on_each_member's_sign": {"agree": 3, "disagree": 0}, "on_each_pair's_order": {"agree": 2, "disagree": 0, "too_close_to_tell": 1}, "mean_difference": -0.267, "mean_absolute_difference_as_percent_of_the_mean_size": 7.9, "mean_absolute_difference_in_changes_between_members_as_percent_of_their_mean_size": 44.4}, "RPBE against r²SCAN": {"on_each_member's_sign": {"agree": 3, "disagree": 0}, "on_each_pair's_order": {"agree": 3, "disagree": 0}, "mean_difference": -0.48, "mean_absolute_difference_as_percent_of_the_mean_size": 14.3, "mean_absolute_difference_in_changes_between_members_as_percent_of_their_mean_size": 25.9}}}]}